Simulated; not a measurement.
{"property": "energy of slip along a plane", "host": "CuZn", "host_structure": "B2", "slip": "slip by [0 0 1] on (1 1 0)", "series": ["The slip by [0 0 1] on (1 1 0) in B2 crystals", "Slip in B2 CuZn"], "definition": "It's the generalised stacking-fault energy: the excess over the perfect crystal, for each unit of area, as the crystal above a plane slips on that below. Its highest value is the unstable fault energy, and isn't a dislocation's Peierls barrier. On the straight path the atoms and the cell relax only along the normal. Its second half mirrors its first. On the free path they also relax sideways, at right angles to the vector. No atom relaxes along the vector, and the plane keeps its smallest cell, so a lower route may exist.", "method": "r²SCAN, with plane waves and PAW, in a leaning periodic cell of 22 atoms with no vacuum, and one slip plane in its 23 Å. The learned potential PET-MAD mapped 121 shifts, up to 1.0 Å to either side of the straight path. Its lowest route gave the free path's starts. The plane waves faded out smoothly about a cutoff of 450 eV, with Gaussian smearing of 0.2 eV, and energies are taken to zero width. It was relaxed on 11×8×1 (generalised) k-points, and its energy is on 19×14×2 (generalised). The DFT code's search for lower electronic states ran on each final structure, and included magnetic ones. PBEsol, RPBE and LDA repeated the highest points as single points on r²SCAN's structures, at 360, 360 and 360 eV. The structures were scaled by 0.997 for PBEsol, 1.028 for RPBE and 0.983 for LDA, which brings the pure host to that functional's own volume. There is no spin–orbit coupling, and no vibration or temperature. Neighbours are listed out to 3.08 Å, or to 1.22 times the nearest one's distance if that is more.", "known_errors": "The energy of slip hasn't been checked against measurements. Cells half as long again moved six curves' tops by 0.3% on average. A search on a wider grid, with about four times the points, found no lower unbroken path for any of 20 curves drawn at random.", "geometry_r2SCAN": {"vector_in_the_printed_cells_ang": [-2.918, 0.0, 0.0], "its_length_ang": 2.918, "gap_between_the_atomic_planes_ang": 2.064}, "straight_path": {"highest_energy_mJ_per_m2": {"r2SCAN": 1022, "PBEsol": 1008, "RPBE": 793, "LDA": 1050}, "agreement": "The methods agree on the sign. They span 257, or 27% of their mean size.", "its_share_of_the_vector": 0.5, "steepest_slope_r2SCAN_GPa": 11.19, "curve_r2SCAN": {"share_of_the_vector": [0.1, 0.2, 0.3, 0.4, 0.5], "energy_mJ_per_m2": [164, 481, 755, 934, 1022], "restoring_stress_GPa": [9.89, 10.72, 7.82, 4.37, 0.0], "expansion_along_the_normal_ang": [0.06, 0.19, 0.32, 0.39, 0.39], "shortest_distance_across_the_plane_ang": ["Cu–Zn 2.43", "Cu–Zn 2.42", "Zn–Cu 2.44", "Zn–Cu 2.46", "Cu–Zn 2.47"]}, "at_the_highest_point_r2SCAN": {"on_the_coarser_mesh_mJ_per_m2": 1216, "nearest_inequivalent_atoms": [{"element": "Cu", "height_ang": -5.35, "neighbours_ang": "6 Zn at 2.527, 2 Zn at 2.532, 2 Cu at 2.911, 4 Cu at 2.920", "bader_charge_e": -0.16}, {"element": "Zn", "height_ang": 1.22, "neighbours_ang": "1 Cu at 2.469, 6 Cu at 2.529, 4 Zn at 2.917", "bader_charge_e": 0.15}, {"element": "Cu", "height_ang": 1.23, "neighbours_ang": "1 Zn at 2.469, 2 Zn at 2.514, 4 Zn at 2.528, 2 Cu at 2.913, 2 Cu at 2.919", "bader_charge_e": -0.17}, {"element": "Zn", "height_ang": 3.28, "neighbours_ang": "2 Cu at 2.514, 6 Cu at 2.527, 4 Zn at 2.917, 2 Zn at 2.923", "bader_charge_e": 0.18}, {"element": "Cu", "height_ang": 3.29, "neighbours_ang": "8 Zn at 2.528, 4 Cu at 2.912, 2 Cu at 2.919", "bader_charge_e": -0.17}, {"element": "Cu", "height_ang": 5.34, "neighbours_ang": "6 Zn at 2.527, 2 Zn at 2.532, 2 Cu at 2.911, 4 Cu at 2.920", "bader_charge_e": -0.17}], "cell_ang": [[2.919, 0.0, 0.0], [0.0, 4.127, 0.0], [-1.459, -2.064, 23.091]], "atoms_ang": ["Cu 0.000 2.064 0.960", "Zn 1.459 0.000 0.966", "Cu 0.000 0.000 3.028", "Zn 1.459 2.064 3.025", "Cu 0.000 2.064 5.095", "Zn 1.459 0.000 5.086", "Cu 0.000 0.000 7.148", "Zn 1.459 2.064 7.156", "Cu 0.000 2.064 9.204", "Zn 1.459 0.000 9.214", "Cu 1.459 0.000 11.683", "Zn 0.000 2.064 11.673", "Cu 1.459 2.064 13.739", "Zn 0.000 0.000 13.731", "Cu 1.459 0.000 15.792", "Zn 0.000 2.064 15.801", "Cu 1.459 2.064 17.859", "Zn 0.000 0.000 17.862", "Cu 1.459 0.000 19.927", "Zn 0.000 2.064 19.921", "Cu 1.459 2.064 21.989", "Zn 0.000 0.000 21.989"]}}, "free_path": {"highest_energy_mJ_per_m2": {"r2SCAN": 443, "PBEsol": 424, "RPBE": 339, "LDA": 440}, "agreement": "The methods agree on the sign. They span 104, or 25% of their mean size.", "its_share_of_the_vector": 0.74, "curve_r2SCAN": {"share_of_the_vector": [0.1, 0.2, 0.3, 0.4, 0.5, 0.6, 0.7, 0.74, 0.8, 0.9], "energy_mJ_per_m2": [150, 391, 422, 233, 102, 233, 422, 443, 391, 150], "restoring_stress_GPa": [9.56, 6.24, -4.23, -7.39, 0.0, 7.39, 4.23, 0.23, -6.24, -9.56], "expansion_along_the_normal_ang": [0.06, 0.12, 0.12, 0.07, 0.01, 0.07, 0.12, 0.13, 0.12, 0.06], "move_to_the_side_ang": [0.19, -0.43, -1.03, -1.14, -2.01, -1.14, -1.03, -0.83, -0.43, 0.19], "shortest_distance_across_the_plane_ang": ["Cu–Zn 2.43", "Cu–Zn 2.47", "Cu–Cu 2.48", "Cu–Cu 2.44", "Cu–Cu 2.51", "Cu–Cu 2.44", "Cu–Cu 2.48", "Cu–Cu 2.53", "Cu–Zn 2.47", "Cu–Zn 2.43"]}, "at_the_highest_point_r2SCAN": {"on_the_coarser_mesh_mJ_per_m2": 446, "nearest_inequivalent_atoms": [{"element": "Cu", "height_ang": -3.15, "neighbours_ang": "2 Zn at 2.516, 6 Zn at 2.527, 1 Cu at 2.898, 1 Cu at 2.910, 2 Cu at 2.919, 1 Cu at 2.927, 1 Cu at 2.951", "bader_charge_e": -0.17}, {"element": "Zn", "height_ang": -3.14, "neighbours_ang": "6 Cu at 2.528, 2 Cu at 2.533, 1 Zn at 2.889, 2 Zn at 2.913, 2 Zn at 2.919, 1 Zn at 2.938", "bader_charge_e": 0.18}, {"element": "Zn", "height_ang": -1.1, "neighbours_ang": "4 Cu at 2.516, 1 Cu at 2.533, 2 Cu at 2.538, 1 Zn at 2.590, 1 Zn at 2.889, 1 Zn at 2.914, 2 Zn at 2.919", "bader_charge_e": 0.15}, {"element": "Cu", "height_ang": -1.07, "neighbours_ang": "2 Zn at 2.517, 1 Cu at 2.526, 3 Zn at 2.533, 2 Zn at 2.538, 1 Cu at 2.910, 2 Cu at 2.919, 1 Cu at 2.951", "bader_charge_e": -0.16}, {"element": "Zn", "height_ang": 1.14, "neighbours_ang": "4 Cu at 2.516, 1 Cu at 2.533, 2 Cu at 2.538, 1 Zn at 2.590, 1 Zn at 2.889, 1 Zn at 2.913, 2 Zn at 2.919", "bader_charge_e": 0.15}, {"element": "Zn", "height_ang": 3.17, "neighbours_ang": "6 Cu at 2.528, 2 Cu at 2.532, 1 Zn at 2.889, 2 Zn at 2.913, 2 Zn at 2.919, 1 Zn at 2.937", "bader_charge_e": 0.18}], "cell_ang": [[2.919, 0.0, 0.0], [0.0, 4.127, 0.0], [0.759, -1.237, 22.834]], "atoms_ang": ["Cu 2.919 2.024 0.965", "Zn 1.459 -0.040 0.964", "Cu 2.919 -0.060 3.025", "Zn 1.459 2.005 3.028", "Cu 2.919 1.988 5.094", "Zn 1.459 -0.077 5.086", "Cu 2.919 -0.096 7.149", "Zn 1.459 1.968 7.158", "Cu 2.919 1.938 9.229", "Zn 1.459 -0.113 9.198", "Cu 0.759 0.909 11.408", "Zn 2.218 2.960 11.438", "Cu 0.759 2.942 13.488", "Zn 2.218 0.879 13.477", "Cu 0.759 0.862 15.541", "Zn 2.218 2.926 15.551", "Cu 0.759 2.908 17.611", "Zn 2.218 0.844 17.607", "Cu 0.759 0.825 19.670", "Zn 2.218 2.889 19.672", "Cu 0.759 2.870 21.735", "Zn 2.218 0.806 21.735"]}}, "perfect_crystal_r2SCAN": {"space_group": "Pm-3m (221)", "unstrained_cell_to_which_the_indices_refer": {"a_ang": 2.918, "b_ang": 2.918, "c_ang": 2.918, "alpha": 90.0, "beta": 90.0, "gamma": 90.0}, "bulk_modulus_at_fixed_shape_and_sites_GPa": 134, "atoms": [{"element": "Cu", "neighbours_ang": "8 Zn at 2.528, 6 Cu at 2.919", "bader_charge_e": -0.17}, {"element": "Zn", "neighbours_ang": "8 Cu at 2.528, 6 Zn at 2.919", "bader_charge_e": 0.17}]}, "run_times": ["r²SCAN relaxation of the perfect crystal, in the DFT code (2 atoms): 13 s on 8 vCPUs (AMD EPYC).", "a search of paths of slip on the learned potential PET-MAD (12 atoms): 24 s on 16 vCPUs (Intel Xeon).", "r²SCAN single points of the perfect crystal, in the DFT code (22 atoms): 573 s on 8 vCPUs (Intel Xeon).", "r²SCAN relaxations and single points along a slip, in the DFT code, 4 runs (22 atoms): 442 to 7,490 s each on 16 vCPUs (AMD EPYC 9755, Intel Xeon, Intel Xeon 6975P-C).", "PBEsol search for the perfect crystal's volume, in the DFT code (2 atoms): 5 s on 8 vCPUs (AMD EPYC).", "PBEsol single points on r²SCAN's structures, in the DFT code (22 atoms): 331 s on 16 vCPUs (Intel Xeon 6975P-C).", "RPBE search for the perfect crystal's volume, in the DFT code (2 atoms): 7 s on 8 vCPUs (AMD EPYC).", "RPBE single points on r²SCAN's structures, in the DFT code (22 atoms): 295 s on 16 vCPUs (Intel Xeon).", "LDA search for the perfect crystal's volume, in the DFT code (2 atoms): 4 s on 8 vCPUs (AMD EPYC).", "LDA single points on r²SCAN's structures, in the DFT code (22 atoms): 565 s on 16 vCPUs (Intel Xeon Platinum 8375C)."]}